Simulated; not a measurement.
{"property": "how strain changes a point defect's energies", "host": "α-quartz", "formula": "SiO2", "defect": "Pb on a site of Si", "symbol": "Pb_Si", "method": "Plane-wave PAW DFT, in a supercell of 144 sites with one k-point away from Γ, Gaussian smearing of 0.01 eV and no symmetry, at 0 K and without vibrations, dispersion or spin–orbit coupling. Each charge starts from its own lowest site, structure and spin, which a search of many sites, rebonded shapes and random moves had found in r²SCAN and HSE06, without strain. HSE06 relaxed the atoms to 0.005 eV/Å without strain, and to 0.01 at each strain of the series. DD-r²SCAN and r²SCAN each moved the atoms again, without strain. Each method has its own lattice and elastic constants, and its cutoff's middle is 510 eV in HSE06, 570 eV in DD-r²SCAN and 570 eV in r²SCAN. DD-r²SCAN is a dielectric-dependent global hybrid on r²SCAN, whose 41.7% of exact exchange is the inverse of r²SCAN's optical permittivity. G₀W₀ gives only the slope of the host's gap, on r²SCAN's orbitals and lattice and among 4×4×2 k-points, and warned that its gap or screening isn't converged. Each relaxed cell was searched for lower electronic states, with an open shell's net spin held. A strained one starts from the unstrained structure and magnetic order, so another form may come lower under strain. Dipoles come from the stress less the perfect supercell's, averaged over the defect's own symmetry. Charged formation energies have Kumagai and Oba's correction, with r²SCAN's static permittivity and its slope in the strain. Their dipoles take the band edge's own slope, in place of the program's estimated offset.", "known_error": "Against measurements, and as a share of their mean size, HSE06 missed the volumes of 12 dopants in Si, Ge, GaAs and diamond by 20% on average, the pressure shifts of 16 levels in Si, Ge, GaAs and InP by 19%, and the traceless dipoles of 6 defects in Si and diamond by 26%, with every clear sign right. Most of those levels' shifts are largely the band's own. No other host was checked, and so no oxide or nitride.", "definitions": "Strain and stress are positive in tension. The conventional cell's a lies along x and its b in the plane of x and y, and tensors are listed as xx, yy, zz, yz, xz and xy. The elastic dipole is minus the formation energy's slope in the strain, with the atoms' chemical potentials fixed. The relaxation volume is that energy's slope in the pressure, where 1 Å³ is 6.24 meV/GPa. It's the crystal's change of volume at a fixed number of sites. An atom's listed neighbours are only its nearest, and may leave out bonds that are over about a tenth longer. A charged defect's values depend on where its electrons go, and have the Fermi level tied to the valence band's top unless they name the conduction band. Where a strain splits either edge, dipoles and slopes take its mean, while the series takes the highest valence state and the lowest conduction one. Under biaxial strain the crystal is a film on the named plane with a free face, and under uniaxial stress a bar along the named direction with free sides, both by linear elasticity. Slopes are for the printed orientation under each equivalent plane or direction. The series takes at each sign the one that lowers the energy most, as if the defect could turn. Each charge is oriented and turned by itself, so the difference of two charges' printed slopes needn't be a level's. The values hold only for the printed form and its copies under the host's symmetry. Any form on an unlike site or along an unlike bond wasn't strained, though it can lie close in energy and have slopes of the other sign.", "notes": ["In this host relaxation volumes, and the slopes that follow from them, can depend on the supercell's size. In r²SCAN a larger supercell changed 5 of 14 tested states' relaxation volumes in this host by 12 to 26%.", "A charged state's volume from the pressure series' energies is rough in this host. A level that involves a strongly relaxed state can depend on the cell. ", "At the charge -2: The search had doubts of its own about this state, such as a rearranged host or a poor fit to a point charge.", "By the search it can also take the charge +1, at which it wasn't strained.", "All the methods share a supercell and k-point that needn't have the host's symmetry. Where an unpaired electron has nearly equal orbitals to choose from, that can pick one or turn the dipole.", "The series has no value for the charge -1 at a biaxial strain of +2%, since the whole supercell distorted, so the strained host may not be stable around it.", "At a biaxial strain of -2% in HSE06, the charge -2 may have changed its form, as an atom moved 0.38 Å.", "The series has no value for the charge -2 at a biaxial strain of +2%, since the whole supercell distorted, so the strained host may not be stable around it."], "host_crystal": {"space_group": "P3_221", "a_b_c_Å": {"HSE06": [4.982, 4.982, 5.467], "DD-r²SCAN": [4.904, 4.904, 5.392], "r²SCAN": [4.919, 4.919, 5.416]}, "volume_per_atom_Å3": {"HSE06": 13.06, "DD-r²SCAN": 12.48, "r²SCAN": 12.61}, "bulk_modulus_GPa": {"HSE06": 32, "DD-r²SCAN": 36, "r²SCAN": 38}, "elastic_constants_in_HSE06_GPa": {"C11": 87, "C12": -3, "C13": 7, "C14": 20, "C24": -20, "C33": 94, "C44": 55, "C56": 20, "C66": 45}, "band_gap_eV": {"HSE06": 7.7, "DD-r²SCAN": 10.63, "r²SCAN": 6.61}, "gap_under_pressure_meV_per_GPa": {"HSE06": 105.0, "DD-r²SCAN": 129.0, "r²SCAN": 93.1, "G₀W₀": 77.2}, "dipole_to_add_per_unit_charge_for_the_conduction_band_in_HSE06_eV": [3.5, 3.5, 3.0, 0.0, 0.0, 0.0]}, "states": [{"charge": 0, "net_spin_μB": 0, "structure_in_HSE06": {"point_group_within_0.1_Å": "2", "in_words": "One Pb has 4 O at 1.99 to 2.00 Å, and lies on a site of Si, which in the perfect crystal has 4 neighbours at a mean 1.61 Å. The host's other largest moves are O by 0.52 Å, O by 0.51 Å, O by 0.39 Å and O by 0.37 Å.", "nearest_atoms_Å": ["Pb 0.00 0.00 0.00", "O -0.63 1.76 -0.69", "O 1.85 0.37 0.65", "O -0.06 -1.39 -1.45", "O -1.15 -0.73 1.47"]}, "Bader_charges_and_volumes_in_HSE06": "Pb +2.28 e and 16.7 Å³; the perfect host's O -1.68 e and 18.2 Å³; the perfect host's Si +3.35 e and 2.7 Å³", "elastic_dipole_eV": {"HSE06": [4.8, 1.2, 2.7, 0.5, -0.9, -3.1], "DD-r²SCAN": [5.4, 1.4, 3.5, 0.4, -0.8, -3.4], "r²SCAN": [5.5, 1.9, 4.1, 0.4, -0.7, -3.1]}, "relaxation_volume_Å3": {"HSE06": 14.7, "DD-r²SCAN": 15.3, "r²SCAN": 16.0}, "slopes_of_the_formation_energy": {"meV_per_%_of_biaxial_strain": {"(0 0 1)": {"HSE06": -56, "DD-r²SCAN": -62, "r²SCAN": -64}}, "meV_per_%_of_strain_under_uniaxial_stress": {"[1 0 0], [0 1 0]": {"HSE06": -43, "DD-r²SCAN": -47, "r²SCAN": -46}, "[1 1 0]": {"HSE06": 7, "DD-r²SCAN": 15, "r²SCAN": 13}}}}, {"charge": -1, "net_spin_μB": 1, "structure_in_HSE06": {"point_group_within_0.04_Å": "1", "in_words": "One Pb has 4 O at 2.10 to 2.19 Å, and lies 0.31 Å from a site of Si, which in the perfect crystal has 4 neighbours at a mean 1.61 Å. One O lies between the sites, with 1 Si at 1.58 Å and 1 Pb at 2.14 Å. A site of O, which in the perfect crystal has 2 neighbours at a mean 1.61 Å, is empty, with 1 Pb at 1.42 Å and 1 Si at 1.90 Å from its middle. The host's other largest moves are O by 0.67 Å, O by 0.63 Å, O by 0.61 Å and O by 0.52 Å. The largest moments, in μB, are 0.32 on Pb, 0.24 on O, 0.18 on O and 0.10 on O.", "nearest_atoms_Å": ["O 0.00 0.83 -0.49", "Pb 0.18 -0.94 0.69", "Si -1.26 1.08 -1.42", "O 0.30 -2.39 -0.83", "O 2.24 -0.76 1.11", "O -0.95 -2.12 2.14", "O -0.70 1.76 -2.79", "O -3.22 -2.68 3.21"]}, "Bader_charges_and_volumes_in_HSE06": "Pb +1.79 e and 20.6 Å³; O -1.45 e and 18.1 Å³", "elastic_dipole_eV": {"HSE06": [8.0, 4.0, 6.0, -1.7, -0.8, -4.1], "DD-r²SCAN": [7.9, 4.9, 7.1, -3.0, -1.2, -3.9], "r²SCAN": [9.0, 4.8, 6.8, -2.4, -1.5, -4.1]}, "relaxation_volume_Å3": {"HSE06": 30.2, "DD-r²SCAN": 29.3, "r²SCAN": 28.8}, "relaxation_volume_with_the_Fermi_level_at_the_conduction_band_Å3": {"HSE06": 13.4, "DD-r²SCAN": 8.7, "r²SCAN": 13.9}, "slopes_of_the_formation_energy": {"meV_per_%_of_biaxial_strain": {"(0 0 1)": {"HSE06": -112, "DD-r²SCAN": -116, "r²SCAN": -122}}, "meV_per_%_of_strain_under_uniaxial_stress": {"[1 0 0]": {"HSE06": -81, "DD-r²SCAN": -79, "r²SCAN": -84}, "[1 1 0]": {"HSE06": -6, "DD-r²SCAN": 0, "r²SCAN": 2}, "[0 1 0]": {"HSE06": -74, "DD-r²SCAN": -69, "r²SCAN": -71}}}}, {"charge": -2, "net_spin_μB": 0, "structure_in_HSE06": {"point_group_within_0.1_Å": "1", "in_words": "One Pb has 3 O at 2.15 to 2.19 Å, and lies 0.68 Å from a site of Si, which in the perfect crystal has 4 neighbours at a mean 1.61 Å. One O lies between the sites, with 1 Si at 1.62 Å and 1 Si at 1.79 Å. One O lies between the sites, with 1 Si at 1.62 Å and 1 Si at 1.77 Å. A site of O, which in the perfect crystal has 2 neighbours at a mean 1.61 Å, is empty, with 1 Pb at 1.02 Å and 1 Si at 2.23 Å from its middle. A site of O, which in the perfect crystal has 2 neighbours at a mean 1.61 Å, is empty, with 1 Si at 1.16 Å and 1 Si at 1.39 Å from its middle. The host's other largest moves are Si by 0.69 Å, O by 0.58 Å, O by 0.40 Å and O by 0.38 Å.", "nearest_atoms_Å": ["O -0.16 0.34 0.47", "O -1.48 1.48 -1.00", "Pb 1.50 -1.74 0.46", "Si -0.49 0.20 -1.11", "Si -1.04 1.90 0.66", "O 3.42 -1.90 1.42", "O 1.38 -3.74 -0.42", "O 0.52 -2.62 2.21", "O 5.68 -2.79 2.23"]}, "Bader_charges_and_volumes_in_HSE06": "Pb +1.44 e and 24.2 Å³; O -1.66 e and 15.5 Å³; O -1.66 e and 15.3 Å³", "elastic_dipole_eV": {"HSE06": [9.7, 6.0, 0.9, 1.3, 1.6, -4.4], "DD-r²SCAN": [10.9, 7.3, 1.4, 1.7, 1.9, -4.5], "r²SCAN": [10.1, 6.7, 2.4, 1.5, 2.4, -4.1]}, "relaxation_volume_Å3": {"HSE06": 29.4, "DD-r²SCAN": 30.8, "r²SCAN": 28.4}, "relaxation_volume_with_the_Fermi_level_at_the_conduction_band_Å3": {"HSE06": -4.3, "DD-r²SCAN": -10.5, "r²SCAN": -1.5}, "slopes_of_the_formation_energy": {"meV_per_%_of_biaxial_strain": {"(0 0 1)": {"HSE06": -156, "DD-r²SCAN": -179, "r²SCAN": -162}}, "meV_per_%_of_strain_under_uniaxial_stress": {"[1 0 0]": {"HSE06": -89, "DD-r²SCAN": -90, "r²SCAN": -82}, "[1 1 0]": {"HSE06": -23, "DD-r²SCAN": -18, "r²SCAN": -11}, "[0 1 0]": {"HSE06": -112, "DD-r²SCAN": -122, "r²SCAN": -110}}}}], "levels": [{"transition": "(0/-1)", "above_the_valence_band_eV": {"HSE06": 4.62, "DD-r²SCAN": 6.54, "r²SCAN": 3.7}, "growth_of_its_distance_from_the_valence_band_meV_per_GPa": {"HSE06": 97, "DD-r²SCAN": 88, "r²SCAN": 80}, "growth_of_its_distance_from_the_conduction_band_meV_per_GPa": {"HSE06": 8, "DD-r²SCAN": 41, "r²SCAN": 13}}, {"transition": "(-1/-2)", "above_the_valence_band_eV": {"HSE06": 4.94, "DD-r²SCAN": 6.73, "r²SCAN": 4.14}, "growth_of_its_distance_from_the_valence_band_meV_per_GPa": {"HSE06": -5, "DD-r²SCAN": 9, "r²SCAN": -3}, "growth_of_its_distance_from_the_conduction_band_meV_per_GPa": {"HSE06": 110, "DD-r²SCAN": 120, "r²SCAN": 96}}], "agreement_of_the_methods": "Each of the defect's volumes and slopes has 3 methods. Of the 19 that aren't close to zero, they differ on the sign of 1 (the shift of (-1/-2) from the valence band), and their range is a median 13% of the largest size. They differ on the order of the charges' volumes.", "series_in_HSE06": {"hydrostatic_pressure": {"volume_change_%": [-1.5, 0.0, 1.5], "pressure_GPa": [0.52, 0.0, -0.45], "band_gap_eV": [7.754, 7.702, 7.649], "charge_0": {"change_in_formation_energy_meV": [46, 0, -40], "mean_distance_from_Pb_to_its_4_nearest_O_Å": [1.998, 1.999, 1.999]}, "charge_-1": {"change_in_formation_energy_meV": [92, 0, -89], "mean_distance_from_Pb_to_its_4_nearest_O_Å": [2.133, 2.135, 2.136]}, "charge_-2": {"change_in_formation_energy_meV": [97, 0, -98], "mean_distance_from_Pb_to_its_3_nearest_O_Å": [2.179, 2.179, 2.178]}, "(0/-1)_above_the_valence_band_eV": [4.668, 4.623, 4.574], "(-1/-2)_above_the_valence_band_eV": [4.947, 4.941, 4.932]}, "biaxial_strain_on_(0 0 1)": {"strain_%": [-2.0, -1.0, 0.0, 1.0, 2.0], "stress_GPa": [-1.82, -0.88, 0.0, 0.78, 1.53], "volume_change_per_unit_strain": 1.85, "band_gap_eV": [7.834, 7.768, 7.702, 7.633, 7.55], "rise_of_the_valence_top_beyond_its_mean_slope_meV": [-1, -1, 0, 4, 21], "charge_0": {"change_in_formation_energy_meV": [114, 56, 0, -55, -108], "mean_distance_from_Pb_to_its_4_nearest_O_Å": [1.996, 1.997, 1.999, 2.0, 2.002]}, "charge_-1": {"change_in_formation_energy_meV": [221, 110, 0, -117, null], "mean_distance_from_Pb_to_its_4_nearest_O_Å": [2.129, 2.132, 2.135, 2.137, null]}, "charge_-2": {"change_in_formation_energy_meV": [303, 160, 0, -173, null], "mean_distance_from_Pb_to_its_3_nearest_O_Å": [2.183, 2.182, 2.179, 2.176, null]}, "(0/-1)_above_the_valence_band_eV": [4.73, 4.677, 4.623, 4.56, null], "(-1/-2)_above_the_valence_band_eV": [5.023, 4.991, 4.941, 4.886, null]}, "uniaxial_stress_along_[1 0 0]_unless_another_is_named": {"strain_%": [-1.0, 0.0, 1.0], "stress_GPa": [-0.8, 0.0, 0.8], "volume_change_per_unit_strain": 0.89, "band_gap_eV": [7.733, 7.702, 7.657], "rise_of_the_valence_top_beyond_its_mean_slope_meV": [0, 0, 13], "charge_0": {"direction": ["[1 1 0]", null, "[1 0 0]"], "change_in_formation_energy_meV": [-8, 0, -45], "mean_distance_from_Pb_to_its_4_nearest_O_Å": [1.998, 1.999, 1.999]}, "charge_-1": {"direction": ["[1 1 0]", null, "[1 0 0]"], "change_in_formation_energy_meV": [4, 0, -101], "mean_distance_from_Pb_to_its_4_nearest_O_Å": [2.134, 2.135, 2.136]}, "charge_-2": {"direction": ["[1 1 0]", null, "[0 1 0]"], "change_in_formation_energy_meV": [29, 0, -148], "mean_distance_from_Pb_to_its_3_nearest_O_Å": [2.181, 2.179, 2.175]}, "(0/-1)_above_the_valence_band_eV": [4.636, 4.623, 4.567], "(-1/-2)_above_the_valence_band_eV": [4.966, 4.941, 4.895]}}, "run_times": ["HSE06 relaxation and search for lower states of the perfect supercell, in the DFT code (144 atoms): 24 s on one H200.", "HSE06 relaxation and search for lower states, in the DFT code, 3 runs (144 atoms): 26 to 35 s each on one H100.", "HSE06 relaxations and searches for lower states under strain of the perfect supercell, in the DFT code, 2 runs (144 atoms): 36 to 37 s each on one H100.", "HSE06 relaxations and searches for lower states under strain of the perfect supercell, in the DFT code, 3 runs (144 atoms): 38 to 68 s each on one H200.", "HSE06 relaxations and searches for lower states under strain, in the DFT code, 3 runs (144 atoms): 145 to 214 s each on one H100.", "DD-r²SCAN relaxation and search for lower states of the perfect supercell, in the DFT code (144 atoms): 47 s on one H200.", "DD-r²SCAN relaxation and search for lower states, in the DFT code, 3 runs (144 atoms): 39 to 45 s each on one H100.", "r²SCAN relaxation and search for lower states of the perfect supercell, in the DFT code (144 atoms): 97 s on 8 vCPUs (AMD EPYC).", "r²SCAN relaxation and search for lower states, in the DFT code, 3 runs (144 atoms): 159 to 339 s each on 8 vCPUs (AMD EPYC, Intel Xeon)."]}